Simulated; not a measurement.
{"formula": "Y4SnBi2", "space_group": "I-42d", "property": "a calculation that gave no result", "of": {"calculation": "magnetocrystalline anisotropy", "settings": {"functional": "r2SCAN", "self-consistent": false}}, "method": {"name": "magnetocrystalline anisotropy, for the crystal as relaxed in r²SCAN+rVV10", "program": "dft"}, "notes": ["The remaining notes are on the crystal's structure and ground state.", "r²SCAN+rVV10 can give a metal moments that are too large, or that the real one lacks, and can choose the wrong order."], "structure": {"cell": {"a": 9.288, "c": 9.4}, "sites": [["Y", "16e", 0.0718, 0.1814, 0.2982], ["Sn", "4a", 0, 0, 0], ["Bi", "8d", 0.38, 0.25, 0.125]], "relaxed_in": "r²SCAN+rVV10", "starting_structure": "a guess, made by putting other elements into another crystal's structure, and relaxing or resizing it with learned potentials"}, "ground_state": {"method": "r²SCAN+rVV10", "program": "dft", "energy_above_hull_meV_per_atom": 48, "magnetic_order": "ferromagnetic"}, "notes_on_the_results": {"notes": ["The anisotropy is not settled, since the spins' response to spin–orbit coupling could not be solved."]}, "run_times": {"this_calculation": ["r²SCAN single point with force-theorem magnetic anisotropy, stopped by an error (14 atoms, 5×5×5 k-mesh, spin-polarised): 4.1 min on 16 vCPUs (Intel Xeon)."]}}